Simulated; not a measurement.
{"series": "Adsorption of single atoms on fluorinated rutile TiO₂(110), with 5.2 terminal F and 5.2 bridging F per nm²", "what_changes": "the element", "about": "These values are gathered from the members' own records, and the series may have further members that aren't given here. A pair of members is compared in the methods that have both. The methods disagree on it if two put it in opposite orders, each by more than any stated margin, and it's otherwise too close to tell if one is within that margin. Signs are counted likewise. A percentage is null where the mean size is within the margin. Agreement between methods doesn't show that they're right.", "quantities": [{"quantity": "adsorption energy, in eV", "methods_and_checks": ["Plane-wave PAW DFT, with one adsorbate in a periodic slab's cell. A learned potential proposed the poses, r²SCAN+rVV10 relaxed the best, and the other functionals took its lowest structure, which they relaxed again on metals and left as it was elsewhere, so another form may be lower in them. Each value is for the lowest structure found in which the adsorbate stays whole, counted from the clean slab and the free adsorbate, and is negative for binding. A member that reacted in every start, or in effect in its lowest structure, is missing. Reactions weren't searched for and no barrier was calculated, so a member with no remark on a lower product may be only metastable too. Members can also differ in their cell, as each one's coverage shows, and unlike surfaces in their slab's thickness and in how fully they're ended."], "members": [{"member": "H", "note": "0.9 per nm²; H bonded to the surface's F at 1.01 Å; counted from a metastable form of the clean slab; this state may have a partly filled band, so its energy may depend more than usual on the coverage; its class is unchecked against measurements; its own record has a doubt", "r²SCAN+rVV10": -2.83, "rev-vdW-DF2": -2.94, "RPBE-D3": -2.79, "HSE06-D3": -2.61}, {"member": "N", "note": "0.9 per nm²; N bonded to the surface's Ti at 1.95 Å; counted from a metastable form of the clean slab; its class is unchecked against measurements", "r²SCAN+rVV10": -0.33, "rev-vdW-DF2": -0.58, "RPBE-D3": -0.3, "HSE06-D3": -0.38, "ωB97M-V": -0.18}, {"member": "O", "note": "0.9 per nm²; O bonded to the surface's Ti at 1.96 Å, reaching below the outermost atoms; counted from a metastable form of the clean slab; its class is unchecked against measurements", "r²SCAN+rVV10": -1.35, "rev-vdW-DF2": -1.62, "RPBE-D3": -1.02, "HSE06-D3": -1.03, "ωB97M-V": -1.06}, {"member": "F", "note": "0.9 per nm²; F bonded to the surface's Ti at 1.74 Å, with 3 Ti–O bonds of the slab opened; counted from a metastable form of the clean slab; its class is unchecked against measurements", "r²SCAN+rVV10": -2.06, "rev-vdW-DF2": -2.27, "RPBE-D3": -2.16, "HSE06-D3": -1.68, "ωB97M-V": -1.86}, {"member": "Cl", "note": "0.9 per nm²; Cl bonded to the surface's Ti at 2.18 Å, with 3 Ti–O bonds of the slab opened; counted from a metastable form of the clean slab; this state may have a partly filled band, so its energy may depend more than usual on the coverage; its class is unchecked against measurements; its own record has a doubt", "r²SCAN+rVV10": -0.42, "rev-vdW-DF2": -0.8, "RPBE-D3": -0.8, "HSE06-D3": 0.51}], "agreement": {"margin": 0.05, "all methods": {"on_each_member's_sign": {"agree": 4, "disagree": 1}, "on_each_pair's_order": {"agree": 9, "disagree": 1}}, "rev-vdW-DF2 against r²SCAN+rVV10": {"on_each_member's_sign": {"agree": 5, "disagree": 0}, "on_each_pair's_order": {"agree": 10, "disagree": 0}, "mean_difference": -0.244, "mean_absolute_difference_as_percent_of_the_mean_size": 17.5, "mean_absolute_difference_in_changes_between_members_as_percent_of_their_mean_size": 9.0}, "RPBE-D3 against r²SCAN+rVV10": {"on_each_member's_sign": {"agree": 5, "disagree": 0}, "on_each_pair's_order": {"agree": 10, "disagree": 0}, "mean_difference": -0.016, "mean_absolute_difference_as_percent_of_the_mean_size": 12.6, "mean_absolute_difference_in_changes_between_members_as_percent_of_their_mean_size": 23.5}, "HSE06-D3 against r²SCAN+rVV10": {"on_each_member's_sign": {"agree": 4, "disagree": 1}, "on_each_pair's_order": {"agree": 9, "disagree": 1}, "mean_difference": 0.36, "mean_absolute_difference_as_percent_of_the_mean_size": 27.2, "mean_absolute_difference_in_changes_between_members_as_percent_of_their_mean_size": 31.9}, "ωB97M-V against r²SCAN+rVV10": {"on_each_member's_sign": {"agree": 3, "disagree": 0}, "on_each_pair's_order": {"agree": 3, "disagree": 0}, "mean_difference": 0.213, "mean_absolute_difference_as_percent_of_the_mean_size": 17.1, "mean_absolute_difference_in_changes_between_members_as_percent_of_their_mean_size": 8.1}}}]}